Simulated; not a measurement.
{"series": "Local modes of C on a site of Si paired with another defect, in 3C-SiC", "what_changes": "the partner, with the pair's charge", "about": "These values are gathered from the members' own records, and the series may have further members that aren't given here. A pair of members is compared in the methods that have both. The methods disagree on it if two put it in opposite orders, each by more than any stated margin, and it's otherwise too close to tell if one is within that margin. Signs are counted likewise. A percentage is null where the mean size is within the margin. Agreement between methods doesn't show that they're right.", "quantities": [{"quantity": "the harmonic wavenumber of the highest local vibrational mode of the defect's light atoms and their neighbours, in cm⁻¹", "methods_and_checks": ["Plane-wave PAW DFT in VASP, by finite displacements, in cells of 64 to 224 sites. Each method relaxes the defect itself, on one fixed lattice. A mode counts as local only outside the host's phonon bands, so a defect with none may still vibrate faster than one whose mode lies in a gap between them. Another method's value is for the mode that is highest in r²SCAN, though it may not be that method's own highest. It's r²SCAN's value times their ratio, which may be from a smaller cell or fewer k-points. A small v is a vacancy. For modes of heavier atoms, r²SCAN passed a check against 45 measured lines in semiconductors, with none in an oxide. It found no mode for one. Its harmonic values of the rest were 2.0% off on average and 9% at worst, and its changes between defects in one host were 8% off, with the right sign in 269 of the 270 that were over 3%. HSE06 was about 2% off, and PBEsol and RPBE 3 to 4% too low."], "members": [{"member": "C_Si–v_Si(-1)", "note": "In r²SCAN it lies in the gap between the host's phonon bands, from 644 to 743 cm⁻¹. It's mostly a motion of the atoms about the light ones.", "r²SCAN": 699.0, "HSE06": 724.0, "PBEsol": 710.0, "RPBE": 708.0}, {"member": "B_Si–C_Si(+1)", "note": "In r²SCAN it lies 9% above the host's phonon bands. The light atom with the largest share is C (53%), which is nearest to C at 1.50 Å and C at 1.63 Å. Its form may be metastable in r²SCAN.", "r²SCAN": 1056.0, "HSE06": 1141.0, "PBEsol": 1018.0, "RPBE": 1013.0}, {"member": "C_Si–C_Si(+1)", "note": "In r²SCAN it lies 3% above the host's phonon bands, but so near them that the longest longitudinal optical waves, which the cell lacks, may reach it. The light atom with the largest share is C (52%), which is nearest to C at 1.54 Å and C at 1.54 Å.", "r²SCAN": 994.0, "HSE06": 1029.0, "PBEsol": 994.0, "RPBE": 987.0}, {"member": "C_Si–C_Si(+2)", "note": "In r²SCAN it lies 15% above the host's phonon bands. The light atom with the largest share is C (53%), which is nearest to C at 1.48 Å and C at 1.61 Å. Its form may be metastable in r²SCAN.", "r²SCAN": 1112.0, "HSE06": 1197.0}, {"member": "C_Si–N_C(+1)", "note": "In r²SCAN it lies 3% above the host's phonon bands, but so near them that the longest longitudinal optical waves, which the cell lacks, may reach it. The light atom with the largest share is C (49%), which is nearest to C at 1.53 Å and C at 1.54 Å.", "r²SCAN": 993.0, "HSE06": 1025.0, "PBEsol": 1008.0, "RPBE": 997.0}, {"member": "C_Si–N_C(0)", "note": "In r²SCAN it lies in the gap between the host's phonon bands, from 644 to 743 cm⁻¹. It's mostly a motion of the atoms about the light ones.", "r²SCAN": 717.0, "HSE06": 723.0, "PBEsol": 698.0, "RPBE": 706.0}, {"member": "C_Si–O_C(+1)", "note": "In r²SCAN it lies in the gap between the host's phonon bands, from 644 to 743 cm⁻¹. It's mostly a motion of the atoms about the light ones.", "r²SCAN": 717.0, "HSE06": 727.0, "PBEsol": 713.0, "RPBE": 715.0}, {"member": "C_Si–O_C(+2)", "note": "In r²SCAN it lies 5% above the host's phonon bands, but so near them that the longest longitudinal optical waves, which the cell lacks, may reach it. The light atom with the largest share is C (52%), which is nearest to C at 1.53 Å and C at 1.53 Å.", "r²SCAN": 1013.0, "HSE06": 1043.0, "PBEsol": 1031.0, "RPBE": 1019.0}, {"member": "Al_Si–C_Si(-1)", "note": "In r²SCAN it lies in the gap between the host's phonon bands, from 644 to 743 cm⁻¹. It's mostly a motion of the atoms about the light ones.", "r²SCAN": 714.0, "HSE06": 717.0, "PBEsol": 701.0, "RPBE": 705.0}], "agreement": {"margin": 10.0, "all methods": {"on_each_member's_sign": {"agree": 9, "disagree": 0}, "on_each_pair's_order": {"agree": 27, "disagree": 2, "too_close_to_tell": 7}}, "HSE06 against r²SCAN": {"on_each_member's_sign": {"agree": 9, "disagree": 0}, "on_each_pair's_order": {"agree": 29, "disagree": 0, "too_close_to_tell": 7}, "mean_difference": 34.6, "mean_absolute_difference_as_percent_of_the_mean_size": 3.9, "mean_absolute_difference_in_changes_between_members_as_percent_of_their_mean_size": 17.5}, "PBEsol against r²SCAN": {"on_each_member's_sign": {"agree": 8, "disagree": 0}, "on_each_pair's_order": {"agree": 19, "disagree": 2, "too_close_to_tell": 7}, "mean_difference": -3.75, "mean_absolute_difference_as_percent_of_the_mean_size": 1.7, "mean_absolute_difference_in_changes_between_members_as_percent_of_their_mean_size": 12.5}, "RPBE against r²SCAN": {"on_each_member's_sign": {"agree": 8, "disagree": 0}, "on_each_pair's_order": {"agree": 20, "disagree": 0, "too_close_to_tell": 8}, "mean_difference": -6.62, "mean_absolute_difference_as_percent_of_the_mean_size": 1.3, "mean_absolute_difference_in_changes_between_members_as_percent_of_their_mean_size": 9.7}}}]}